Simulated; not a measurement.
{"formula": "FrSn2Cl5", "space_group": "I4/mcm", "property": "band gap", "method": {"name": "HSE06, without phonons or spin–orbit coupling, but for the values that name the coupling", "program": "dft", "known_error": "In our tests on 31 oxides and halides of Zn, Cd, Ga, In, Ge, Sn or Sb, HSE06's gap was nearly always narrower than the measured one, by 0.55 eV on average."}, "notes": ["HSE06's band edges were sought on its k-mesh, at points where the ground state's bands lie at or near their edges, and where its own levels pointed to a narrower gap. So a place that symmetry doesn't fix is usually taken from those bands, and is only rough.", "The change that spin–orbit coupling makes to the gap is from HSE06 made self-consistent with it.", "Coordinates of k are in the reciprocal axes of the conventional cell.", "The remaining notes are on the crystal's structure and ground state.", "Rough estimates, from structures that learned potentials relaxed, put some other structures of this formula higher, and DFT didn't calculate them.", "Nearly all the compounds of Fr from which the hull is built are copies of like elements' compounds, so a missing competing phase is likelier than usual."], "values": {"band_gap_eV": 3.86, "gap_type": "indirect", "valence_top_at": "near k = (0.3, 0.3, 1)", "conduction_bottom_at": "zone-boundary point k = (0, 0, 1)", "least_direct_gap_eV": 3.93, "least_direct_gap_at": "Γ", "band_gap_with_spin_orbit_eV": 3.8, "least_direct_gap_with_spin_orbit_eV": 3.86}, "structure": {"cell": {"a": 8.096, "c": 15.142}, "sites": [["Fr", "4a", 0, 0, 0.25], ["Sn", "8h", 0.1808, 0.6808, 0], ["Cl", "4c", 0, 0, 0], ["Cl", "16l", 0.1626, 0.6626, 0.3773]], "relaxed_in": "r²SCAN+rVV10", "starting_structure": "a guess, made by putting other elements into another crystal's structure, with its cell estimated from like compounds, by learned potentials and a fit to DFT's volumes"}, "ground_state": {"method": "r²SCAN+rVV10", "program": "dft", "energy_above_hull_meV_per_atom": 0, "band_gap_eV": 3.28, "band_gap_with_spin_orbit_eV": 3.23, "magnetic_order": "none"}, "run_times": {"this_property": ["HSE06 single point with band energies, 2 runs (16 atoms): 9 s (2×2×2 k-mesh, bands at 1 k-point) and 17 s (16 k-points, bands at 3 k-points) on 32 vCPUs (Intel Xeon).", "HSE06+SOC single point with band energies (16 atoms, 2×2×2 k-mesh, bands at 1 k-point): 9.4 min on 32 vCPUs (Intel Xeon).", "Together these used 5.2 vCPU-hours."]}}